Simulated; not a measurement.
{"material": "I4₁/amd In₂S₃(001) on Pnma SrH₂(100)", "family": "junctions of semiconductors and insulators", "design": {"substrate": "SrH2", "film": "In2S3", "fit": 1}, "method": "One abrupt interface between two stoichiometric slabs in vacuum, at 0 K, with the film strained to the substrate. Indices are on the axes of each space group's standard setting. Each crystal was relaxed beforehand in r²SCAN+rVV10 in VASP. The learned potential PET-MAD ranked its faces and endings, and with D3 chose the arrangement, and but for magnetic metals and some other magnets set the film's thinning and inner displacements and each slab's far face, which DFT holds as they are. r²SCAN+rVV10 in our DFT code (PAW, 480 eV, dipole correction) relaxed up to 6 Å on each side of the interface, and the same atoms of each slab alone, for up to three pairs of endings. The values are those of the pair with the highest work of separation less the cost of its two cuts, which is the potential's less what the bare slabs gain in DFT. Band edges are those of the unstrained bulk crystals in HSE06, plus any spin–orbit shift from r²SCAN in VASP, lined up by the atoms' potentials in each slab's middle, and followed to the interface along any field there.", "check_against_measurements": {"summary": "The valence offsets were compared with published measurements on 103 pairs, whatever face was measured, and the conduction offsets on 40, many of them derived from measured gaps. They were 0.91 and 0.93 eV off (root mean square). Half of the valence offsets were within 0.38 eV, but 19 missed by over 1 eV, and the worst by 3.9 eV. Sorted afterwards, those with a face that is said to be made neutral by a partly filled plane, or with a warning of a field, did no better than predicting no change, and those with a gap of over 6 eV were about 1.2 eV off. The work and the dipole are unchecked. About a fifth of the library was added after this comparison: most of its magnets, ordered alloys and semimetals, every crystal of over 24 atoms, and those with Pr, Nd or a noble gas.", "properties": {"valence offset": {"bar": "missed, with a mean error in a change of 0.92 eV, against a bar of 0.35 and 1.76 for predicting no change", "least_change_taken_as_resolved": "0.95 eV"}, "conduction offset": {"bar": "missed, with a mean error in a change of 0.70 eV, against a bar of 0.35 and 1.42 for predicting no change", "least_change_taken_as_resolved": "0.95 eV"}}}, "known_limit": "Our DFT code often warns that a k-mesh, which is shifted off Γ, lacks the crystal's symmetry. For 107 bulk crystals with that warning, the HSE06 gaps were within 0.1 eV of VASP's. Its effect on the slabs is untested.", "warnings": ["Only those faces of In₂S₃ that have small cells were tried, so it may have one of lower energy.", "Nothing tests how far the two crystals would react in time, or whether this interface could be grown. Other faces, endings or oxygen contents can give very different values."], "substrate": {"formula": "SrH2", "space_group": "Pnma", "lattice_lengths_A": [6.319, 3.831, 7.287], "face": "(100)", "cells_in_the_ending": 1, "outer_planes_before_relaxing": "H, H at 0.8 Å, Sr₂ at 1.4 Å, H at 2.1 Å", "on_the_relaxed_bare_face": "each element's outermost atom lies at a depth of 0.0 Å for H and 0.9 Å for Sr", "hse06_gap_eV": 4.21, "r2scan_rvv10_gap_without_spin_orbit_coupling_eV": 3.66, "spin_orbit_coupling_included": true, "bare_ionisation_energy_eV": 5.83, "bare_electron_affinity_eV": 1.62}, "film": {"formula": "In2S3", "space_group": "I4_1/amd", "lattice_lengths_A": [7.643, 7.643, 32.488], "face": "(001)", "cells_in_the_ending": 1, "outer_planes_before_relaxing": "In₂S₄, In at 1.3 Å, In₂S₄ at 2.8 Å", "on_the_relaxed_bare_face": "each element's outermost atom lies at a depth of 0.0 Å for S and 0.6 Å for In", "note": "The lattice lengths are the unstrained crystal's, and the bare levels the strained film's.", "hse06_gap_eV": 1.93, "r2scan_rvv10_gap_without_spin_orbit_coupling_eV": 1.45, "spin_orbit_coupling_included": true, "bare_ionisation_energy_eV": 6.76, "bare_electron_affinity_eV": 4.83}, "fit": "1 cell of In₂S₃(001) on 2 of SrH₂(100), with [100] along [001], in 55.8 Å² and 132 atoms; the film is strained by +0.3% and −4.7% in the plane and +2.8% along its normal", "values": {"valence_offset_eV": -0.14, "conduction_offset_eV": -2.42, "work_of_separation_J_per_m2": 1.08, "shortest_distance_across_A": 1.89, "interface_dipole_eV": 0.79, "alignment": "between types I and II, as the two valence edges are nearly level"}, "standard_errors": {}, "definitions": {"valence_offset_eV": "The film's valence edge less the substrate's.", "conduction_offset_eV": "The film's conduction edge less the substrate's.", "work_of_separation_J_per_m2": "The energy to part the interface into two relaxed slabs, with the film still strained.", "shortest_distance_across_A": "The shortest distance between an atom of the substrate and one of the film.", "interface_dipole_eV": "How far joining raises the film's levels against the substrate's, from where a common vacuum level puts them."}, "search": ["the learned potential PET-MAD, with D3's dispersion, relaxed 32 placings, and has a work of separation of 1.10 J/m² for this one", "SrH₂ ends, before relaxing and in one cell of its face, in H, H at 0.8 Å, Sr₂ at 1.4 Å, H at 2.1 Å", "In₂S₃ ends, before relaxing and in one cell of its face, in In₂S₄, In at 1.3 Å, In₂S₄ at 2.8 Å"], "other_endings": [], "bonding": "shortest distance across 1.89 Å (In–H, the film's atom first); contacts within 1.17 times their covalent radii and 0.7 Å of both atoms' shortest: In–H 3.6 per nm² at 1.89–1.93 Å, S–Sr 10.7 per nm² at 3.06–3.28 Å", "structure": {"cell_A": [[0.0, 7.287, 0.0], [-7.663, 0.0, 0.0], [0.0, 0.0, 56.0]], "symbols": "H H Sr Sr H H H H Sr Sr H H H H Sr Sr H H H H Sr Sr H H H H Sr Sr H H H H Sr Sr H H H H Sr Sr H H H H Sr Sr H H H H Sr Sr H H H H Sr Sr H H H H Sr Sr H H H H Sr Sr H H S S In In S S In S S In In S S In S S In In S S S S In In S S In S S In In S S In S S In In S S S S In In S S In S S In In S S In S S In In S S", "substrate_atoms": 72, "positions_from_the_learned_potential_A": [[-0.95, 4.98, 6.82], [-0.95, 0.63, 7.09], [-2.87, 6.36, 7.69], [-0.95, 2.85, 8.04], [-2.87, 4.08, 8.63], [-2.87, 1.27, 9.28], [-0.95, 5.96, 9.66], [-0.96, 3.11, 10.45], [-2.87, 4.47, 11.02], [-0.96, 0.79, 11.11], [-2.87, 6.77, 11.75], [-2.87, 2.35, 12.48], [-0.96, 4.94, 12.82], [-0.96, 0.52, 13.57], [-2.87, 6.47, 14.16], [-0.96, 2.82, 14.3], [-2.87, 4.16, 14.89], [-2.87, 1.3, 15.64], [-0.96, 5.99, 15.98], [-0.96, 3.13, 16.73], [-2.87, 4.46, 17.32], [-0.96, 0.82, 17.46], [-2.87, 6.77, 18.05], [-2.87, 2.35, 18.8], [-0.96, 4.94, 19.14], [-0.97, 0.52, 19.86], [-2.88, 6.5, 20.57], [-0.97, 2.82, 20.61], [-2.88, 4.19, 21.23], [-2.88, 1.38, 21.83], [-0.79, 6.03, 22.31], [-0.92, 3.16, 22.97], [-2.88, 4.35, 23.73], [-1.04, 0.88, 23.83], [-2.88, 6.7, 23.97], [-2.88, 2.15, 24.54], [-4.79, 4.98, 6.82], [-4.78, 0.63, 7.09], [-6.7, 6.36, 7.69], [-4.79, 2.85, 8.04], [-6.7, 4.08, 8.63], [-6.7, 1.27, 9.28], [-4.79, 5.96, 9.66], [-4.79, 3.11, 10.45], [-6.7, 4.47, 11.02], [-4.79, 0.79, 11.11], [-6.7, 6.77, 11.75], [-6.7, 2.35, 12.48], [-4.79, 4.94, 12.82], [-4.79, 0.52, 13.57], [-6.7, 6.47, 14.16], [-4.79, 2.82, 14.3], [-6.7, 4.16, 14.89], [-6.7, 1.3, 15.64], [-4.79, 5.99, 15.98], [-4.79, 3.13, 16.73], [-6.7, 4.46, 17.32], [-4.79, 0.82, 17.46], [-6.7, 6.77, 18.05], [-6.7, 2.35, 18.8], [-4.79, 4.94, 19.14], [-4.78, 0.52, 19.86], [-6.71, 6.49, 20.48], [-4.78, 2.82, 20.61], [-6.71, 4.16, 21.14], [-6.71, 1.3, 21.96], [-4.97, 6.03, 22.31], [-4.83, 3.17, 22.98], [-6.71, 4.46, 23.55], [-4.71, 0.88, 23.83], [-6.71, 6.67, 24.64], [-6.71, 2.29, 24.72], [-0.78, 0.83, 49.18], [-4.97, 0.83, 49.18], [-6.71, 2.65, 48.55], [-6.71, 6.3, 48.55], [-4.92, 4.48, 48.63], [-0.84, 4.47, 48.63], [-2.88, 0.83, 47.81], [-6.71, 2.73, 46.01], [-6.7, 6.21, 46.0], [-4.7, 4.47, 46.07], [-1.05, 4.47, 46.06], [-2.87, 6.33, 46.03], [-2.88, 2.62, 46.03], [-6.71, 0.83, 44.5], [-4.74, 4.47, 43.48], [-1.01, 4.47, 43.48], [-2.88, 6.17, 43.31], [-2.88, 2.78, 43.31], [-1.09, 0.83, 43.11], [-4.66, 0.83, 43.11], [-2.87, 6.44, 40.64], [-2.87, 2.51, 40.64], [-0.81, 0.83, 40.45], [-4.94, 0.83, 40.45], [-6.71, 2.65, 40.28], [-6.7, 6.3, 40.28], [-2.88, 4.47, 39.18], [-0.95, 0.83, 37.78], [-4.81, 0.83, 37.78], [-6.71, 2.65, 37.7], [-6.71, 6.29, 37.7], [-4.81, 4.47, 37.63], [-0.95, 4.47, 37.63], [-2.88, 0.83, 36.23], [-6.71, 2.66, 35.13], [-6.71, 6.29, 35.13], [-4.94, 4.47, 34.96], [-0.82, 4.47, 34.96], [-2.88, 6.15, 34.77], [-2.88, 2.79, 34.76], [-4.66, 4.47, 32.3], [-1.1, 4.47, 32.3], [-2.88, 6.42, 32.1], [-2.88, 2.52, 32.1], [-1.01, 0.83, 31.93], [-4.75, 0.83, 31.93], [-6.71, 4.47, 30.93], [-2.88, 6.29, 29.39], [-2.87, 2.65, 29.39], [-0.98, 0.82, 29.4], [-4.77, 0.82, 29.4], [-6.71, 2.63, 29.28], [-6.71, 6.32, 29.29], [-2.88, 4.47, 27.7], [-0.92, 0.82, 26.84], [-4.83, 0.82, 26.84], [-6.71, 2.57, 26.64], [-6.71, 6.39, 26.63], [-4.89, 4.49, 26.2], [-0.86, 4.49, 26.2]], "relaxed_positions_A": [[-0.95, 4.98, 6.82], [-0.95, 0.63, 7.09], [-2.87, 6.36, 7.69], [-0.95, 2.85, 8.04], [-2.87, 4.08, 8.63], [-2.87, 1.27, 9.28], [-0.95, 5.96, 9.66], [-0.96, 3.11, 10.45], [-2.87, 4.47, 11.02], [-0.96, 0.79, 11.11], [-2.87, 6.77, 11.75], [-2.87, 2.35, 12.48], [-0.96, 4.94, 12.82], [-0.96, 0.52, 13.57], [-2.87, 6.47, 14.16], [-0.96, 2.82, 14.3], [-2.87, 4.16, 14.89], [-2.87, 1.3, 15.64], [-0.96, 5.99, 15.98], [-0.96, 3.13, 16.73], [-2.87, 4.46, 17.32], [-0.96, 0.82, 17.46], [-2.87, 6.77, 18.05], [-2.87, 2.35, 18.8], [-0.96, 4.94, 19.14], [-0.97, 0.52, 19.88], [-2.87, 6.48, 20.52], [-0.97, 2.83, 20.58], [-2.87, 4.19, 21.23], [-2.87, 1.33, 21.88], [-0.79, 6.01, 22.36], [-0.92, 3.16, 22.98], [-2.88, 4.36, 23.69], [-1.05, 0.88, 23.81], [-2.88, 6.69, 24.1], [-2.88, 2.18, 24.57], [-4.79, 4.98, 6.82], [-4.78, 0.63, 7.09], [-6.7, 6.36, 7.69], [-4.79, 2.85, 8.04], [-6.7, 4.08, 8.63], [-6.7, 1.27, 9.28], [-4.79, 5.96, 9.66], [-4.79, 3.11, 10.45], [-6.7, 4.47, 11.02], [-4.79, 0.79, 11.11], [-6.7, 6.77, 11.75], [-6.7, 2.35, 12.48], [-4.79, 4.94, 12.82], [-4.79, 0.52, 13.57], [-6.7, 6.47, 14.16], [-4.79, 2.82, 14.3], [-6.7, 4.16, 14.89], [-6.7, 1.3, 15.64], [-4.79, 5.99, 15.98], [-4.79, 3.13, 16.73], [-6.7, 4.46, 17.32], [-4.79, 0.82, 17.46], [-6.7, 6.77, 18.05], [-6.7, 2.35, 18.8], [-4.79, 4.94, 19.14], [-4.78, 0.52, 19.88], [-6.71, 6.49, 20.46], [-4.78, 2.83, 20.58], [-6.71, 4.17, 21.14], [-6.71, 1.31, 22.0], [-4.96, 6.01, 22.36], [-4.83, 3.16, 22.98], [-6.71, 4.46, 23.5], [-4.7, 0.88, 23.81], [-6.71, 6.67, 24.69], [-6.71, 2.28, 24.74], [-0.77, 0.83, 49.21], [-4.97, 0.82, 49.21], [-6.7, 2.64, 48.58], [-6.71, 6.29, 48.58], [-4.91, 4.47, 48.66], [-0.83, 4.46, 48.66], [-2.87, 0.82, 47.84], [-6.7, 2.72, 46.03], [-6.7, 6.21, 46.03], [-4.7, 4.47, 46.09], [-1.04, 4.46, 46.09], [-2.87, 6.32, 46.06], [-2.87, 2.61, 46.06], [-6.7, 0.82, 44.52], [-4.74, 4.47, 43.51], [-1.0, 4.47, 43.51], [-2.87, 6.16, 43.33], [-2.87, 2.77, 43.34], [-1.09, 0.82, 43.14], [-4.65, 0.82, 43.14], [-2.87, 6.43, 40.67], [-2.87, 2.5, 40.67], [-0.81, 0.82, 40.48], [-4.93, 0.82, 40.48], [-6.7, 2.64, 40.31], [-6.7, 6.29, 40.31], [-2.87, 4.46, 39.2], [-0.95, 0.82, 37.81], [-4.8, 0.82, 37.81], [-6.71, 2.64, 37.73], [-6.71, 6.29, 37.73], [-4.8, 4.46, 37.66], [-0.95, 4.46, 37.66], [-2.87, 0.82, 36.26], [-6.71, 2.65, 35.16], [-6.71, 6.28, 35.16], [-4.94, 4.47, 34.99], [-0.81, 4.47, 34.99], [-2.88, 6.15, 34.79], [-2.88, 2.79, 34.79], [-4.66, 4.46, 32.33], [-1.09, 4.46, 32.33], [-2.88, 6.41, 32.13], [-2.88, 2.52, 32.13], [-1.01, 0.82, 31.96], [-4.74, 0.82, 31.96], [-6.71, 4.46, 30.93], [-2.88, 6.27, 29.43], [-2.88, 2.65, 29.42], [-0.98, 0.82, 29.41], [-4.78, 0.82, 29.41], [-6.71, 2.62, 29.3], [-6.71, 6.31, 29.31], [-2.88, 4.46, 27.71], [-0.92, 0.82, 26.86], [-4.83, 0.82, 26.86], [-6.71, 2.56, 26.61], [-6.71, 6.39, 26.6], [-4.9, 4.48, 26.24], [-0.85, 4.48, 26.24]], "largest_force_eV_per_A": 0.056}, "run_times": ["structure search with the learned potential PET-MAD and D3 (132 atoms): 322 s on 16 vCPUs (AMD EPYC).", "r²SCAN+rVV10 potentials and edges of a bulk crystal in our DFT code, 2 runs (12 to 40 atoms): 6 to 16 s each on 16 vCPUs (AMD EPYC, Intel Xeon).", "HSE06 band edges of a bulk crystal in our DFT code (12 atoms): 5 s on 16 vCPUs (AMD EPYC).", "HSE06 band edges of a bulk crystal in our DFT code (40 atoms): 16 s on 60 vCPUs (AMD EPYC).", "r²SCAN+rVV10 relaxation of a slab in our DFT code, 3 runs (60 to 132 atoms): 38 to 190 s each on 16 vCPUs (AMD EPYC, Intel Xeon).", "r²SCAN+rVV10 single point of a slab in our DFT code, 3 runs (60 to 132 atoms): 43 to 167 s each on 16 vCPUs (Intel Xeon)."]}